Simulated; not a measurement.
{"material": "I-42d MgGeP₂(001) on Fdd2 Sr₃As₄(110)", "family": "junctions of semiconductors and insulators", "design": {"substrate": "Sr3As4", "film": "MgGeP2", "fit": 1}, "method": "One abrupt interface between two stoichiometric slabs in vacuum, at 0 K, with the film strained to the substrate. Indices are on the axes of each space group's standard setting. Each crystal was relaxed beforehand in r²SCAN+rVV10 in VASP. The learned potential PET-MAD ranked its faces and endings, and with D3 chose the arrangement, and but for magnetic metals and some other magnets set the film's thinning and inner displacements and each slab's far face, which DFT holds as they are. r²SCAN+rVV10 in our DFT code (PAW, 480 eV, dipole correction) relaxed up to 6 Å on each side of the interface, and the same atoms of each slab alone, for up to three pairs of endings. The values are those of the pair with the highest work of separation less the cost of its two cuts, which is the potential's less what the bare slabs gain in DFT. That pair's bare film is then compared, by its shape, with a table, made once beforehand, of the substrates that this library's calculations relaxed for the same cut of its face. Here the most like of them lies clearly above the lowest in a cell that tiles this one, of those with no more paired anions. So the film is also started from that lowest slab, strained to fit, and relaxed and run in the same way as the search's. It ends 0.24 J/m² lower, so the work of separation, the film's bare levels and the dipole are that film's. The field that carries the film's band edges to the interface in the joined cell is still fitted with the search's own film. Band edges are those of the unstrained bulk crystals in HSE06, plus any spin–orbit shift, lined up by the atoms' potentials in each slab's middle, and followed to the interface along any field there. The spin–orbit shifts of Sr₃As₄ and MgGeP₂ are from r²SCAN in VASP.", "check_against_measurements": {"summary": "The valence offsets were compared with published measurements on 103 pairs, whatever face was measured, and the conduction offsets on 40, many of them derived from measured gaps. They were 0.91 and 0.93 eV off (root mean square). Half of the valence offsets were within 0.38 eV, but 19 missed by over 1 eV, and the worst by 3.9 eV. Sorted afterwards, those with a face that is said to be made neutral by a partly filled plane, or with a warning of a field, did no better than predicting no change, and those with a gap of over 6 eV were about 1.2 eV off. The work and the dipole are unchecked. About a fifth of the library was added after this comparison: most of its magnets, ordered alloys and semimetals, every crystal of over 24 atoms, and those with Pr, Nd or a noble gas.", "properties": {"valence offset": {"bar": "missed, with a mean error in a change of 0.92 eV, against a bar of 0.35 and 1.76 for predicting no change", "least_change_taken_as_resolved": "0.95 eV"}, "conduction offset": {"bar": "missed, with a mean error in a change of 0.70 eV, against a bar of 0.35 and 1.42 for predicting no change", "least_change_taken_as_resolved": "0.95 eV"}}}, "known_limit": "Our DFT code often warns that a k-mesh, which is shifted off Γ, lacks the crystal's symmetry. For 107 bulk crystals with that warning, the HSE06 gaps were within 0.1 eV of VASP's. Its effect on the slabs is untested.", "warnings": ["Nothing tests how far the two crystals would react in time, or whether this interface could be grown. Other faces, endings or oxygen contents can give very different values."], "caution": "Some of these results are doubtful; see the notes after them.", "substrate": {"formula": "Sr3As4", "space_group": "Fdd2", "lattice_lengths_A": [14.872, 17.891, 5.984], "face": "(110)", "cells_in_the_ending": 1, "outer_planes_before_relaxing": "As, Sr₂ at 0.9 Å, As₃ at 1.8 Å, Sr₂ at 2.8 Å (the cut goes through a plane of As₂, and leaves it partly filled, with As)", "on_the_relaxed_bare_face": "each element's outermost atom lies at a depth of 0.0 Å for As and 0.8 Å for Sr", "hse06_gap_eV": 1.12, "r2scan_rvv10_gap_without_spin_orbit_coupling_eV": 0.83, "spin_orbit_coupling_included": true, "bare_ionisation_energy_eV": 4.05, "bare_electron_affinity_eV": 2.93}, "film": {"formula": "MgGeP2", "space_group": "I-42d", "lattice_lengths_A": [5.746, 5.746, 10.588], "face": "(001)", "cells_in_the_ending": 1, "outer_planes_before_relaxing": "P, MgGe at 1.3 Å, P₂ at 2.6 Å (the cut goes through a plane of P₂, and leaves it partly filled, with P)", "on_the_relaxed_bare_face": "each element's outermost atom lies at a depth of 0.0 Å for P, 0.8 Å for Ge and 1.0 Å for Mg", "note": "The lattice lengths are the unstrained crystal's, and the bare levels the strained film's.", "hse06_gap_eV": 2.09, "r2scan_rvv10_gap_without_spin_orbit_coupling_eV": 1.67, "spin_orbit_coupling_included": true, "bare_ionisation_energy_eV": 5.73, "bare_electron_affinity_eV": 3.65}, "fit": "2 cells of MgGeP₂(001) on 1 of Sr₃As₄(110), with [010] along [001], in 69.6 Å² and 112 atoms; the film is strained by +4.1% and +1.2% in the plane and −3.8% along its normal", "values": {"valence_offset_eV": -0.51, "conduction_offset_eV": 0.46, "work_of_separation_J_per_m2": 1.14, "shortest_distance_across_A": 2.31, "interface_dipole_eV": 1.17, "alignment": "straddling (type I), with the lower conduction edge in Sr₃As₄ and the higher valence edge in Sr₃As₄"}, "standard_errors": {}, "definitions": {"valence_offset_eV": "The film's valence edge less the substrate's.", "conduction_offset_eV": "The film's conduction edge less the substrate's.", "work_of_separation_J_per_m2": "The energy to part the interface into two relaxed slabs, with the film still strained.", "shortest_distance_across_A": "The shortest distance between an atom of the substrate and one of the film.", "interface_dipole_eV": "How far joining raises the film's levels against the substrate's, from where a common vacuum level puts them."}, "search": ["the learned potential PET-MAD, with D3's dispersion, relaxed 32 placings, and has a work of separation of 1.43 J/m² for this one, against its own bare slabs", "Sr₃As₄ ends, before relaxing and in one cell of its face, in As, Sr₂ at 0.9 Å, As₃ at 1.8 Å, Sr₂ at 2.8 Å (the cut goes through a plane of As₂, and leaves it partly filled, with As)", "MgGeP₂ ends, before relaxing and in one cell of its face, in P, MgGe at 1.3 Å, P₂ at 2.6 Å (the cut goes through a plane of P₂, and leaves it partly filled, with P)"], "other_endings": [], "bonding": "shortest distance across 2.31 Å (P–As, the film's atom first); contacts within 1.17 times their covalent radii and 0.7 Å of both atoms' shortest: P–As 1.4 per nm² at 2.31 Å, Ge–As 2.9 per nm² at 2.50–2.53 Å, Mg–As 2.9 per nm² at 2.60–2.90 Å, P–Sr 7.2 per nm² at 2.94–3.48 Å, Mg–Sr 1.4 per nm² at 3.41 Å", "structure": {"cell_A": [[5.984, 0.0, 0.0], [0.0, 11.632, 0.0], [0.0, 0.0, 53.76]], "symbols": "As Sr Sr As As As Sr Sr As As As Sr Sr As As Sr Sr As As As Sr Sr As As As Sr Sr As As Sr Sr As As As Sr Sr As As As Sr Sr As As Sr Sr As As As Sr Sr As As As Sr Sr As P Mg Ge P P Mg Ge P P Mg Ge P P Mg Ge P P Mg Ge P P Mg Ge P P Mg Ge P P Mg Ge P P Mg Ge P P Mg Ge P P Mg Ge P P Mg Ge P P Mg Ge P P Mg Ge P", "substrate_atoms": 56, "positions_from_the_learned_potential_A": [[0.09, 8.87, 6.63], [1.34, 6.18, 7.48], [5.9, 0.09, 7.61], [5.95, 3.26, 8.19], [4.44, 5.22, 8.32], [1.7, 9.26, 8.42], [2.99, 2.77, 9.5], [4.56, 8.39, 9.33], [1.56, 7.59, 10.34], [4.31, 0.03, 10.18], [0.03, 1.85, 10.33], [5.82, 4.96, 11.22], [1.34, 10.7, 11.3], [5.87, 7.98, 12.14], [2.88, 4.15, 12.28], [4.34, 1.41, 13.13], [2.84, 7.19, 13.18], [3.01, 10.29, 14.06], [1.39, 0.53, 14.1], [4.5, 4.54, 14.11], [0.01, 9.51, 15.07], [1.5, 3.69, 15.07], [4.5, 2.84, 16.02], [1.39, 6.85, 16.03], [3.01, 8.72, 16.08], [2.84, 0.19, 16.95], [4.34, 5.97, 17.0], [2.88, 3.23, 17.85], [5.87, 11.03, 18.0], [1.35, 8.29, 18.85], [5.83, 2.43, 18.9], [0.01, 5.54, 19.77], [4.38, 7.41, 19.82], [1.51, 11.42, 19.83], [3.0, 4.75, 20.78], [4.5, 10.57, 20.78], [1.51, 9.72, 21.74], [4.38, 2.1, 21.75], [0.01, 3.97, 21.79], [5.83, 7.07, 22.67], [1.35, 1.22, 22.72], [5.87, 10.11, 23.57], [2.78, 6.3, 23.65], [4.36, 3.6, 24.56], [2.88, 9.36, 24.58], [3.03, 0.74, 25.55], [1.47, 2.61, 25.45], [4.42, 6.78, 25.45], [0.03, 11.63, 26.54], [1.45, 5.77, 26.49], [4.49, 5.13, 27.23], [1.36, 9.02, 28.0], [3.03, 10.87, 27.69], [2.85, 2.53, 28.24], [4.27, 8.01, 28.48], [1.61, 4.97, 29.57], [5.85, 4.99, 47.13], [0.62, 3.01, 45.85], [4.38, 11.2, 45.59], [5.2, 1.41, 44.46], [2.63, 4.2, 44.59], [0.99, 11.57, 43.3], [3.9, 2.83, 43.17], [2.42, 1.54, 41.92], [5.44, 4.13, 41.98], [3.92, 11.56, 40.66], [0.93, 2.83, 40.68], [2.23, 4.29, 39.4], [5.62, 1.38, 39.4], [3.92, 2.83, 38.13], [0.93, 11.56, 38.13], [5.42, 4.47, 36.85], [2.42, 1.2, 36.85], [0.93, 2.83, 35.57], [3.92, 11.56, 35.58], [5.21, 1.31, 34.31], [2.55, 4.34, 34.25], [0.99, 11.58, 32.93], [3.77, 2.67, 33.12], [2.41, 1.55, 31.54], [5.35, 3.96, 32.15], [4.21, 0.12, 30.22], [0.64, 2.9, 30.6], [5.71, 1.64, 28.96], [5.85, 10.81, 47.13], [0.62, 8.82, 45.85], [4.38, 5.39, 45.59], [5.2, 7.22, 44.46], [2.63, 10.02, 44.59], [0.99, 5.75, 43.3], [3.9, 8.64, 43.17], [2.42, 7.36, 41.92], [5.44, 9.95, 41.98], [3.92, 5.74, 40.66], [0.93, 8.65, 40.68], [2.23, 10.1, 39.4], [5.62, 7.2, 39.4], [3.92, 8.65, 38.13], [0.93, 5.74, 38.13], [5.42, 10.29, 36.85], [2.42, 7.01, 36.85], [0.93, 8.65, 35.57], [3.92, 5.74, 35.58], [5.25, 7.23, 34.31], [2.64, 10.14, 34.29], [0.91, 5.92, 32.86], [4.1, 8.82, 33.07], [2.68, 7.59, 31.79], [5.51, 9.97, 31.55], [3.75, 5.46, 30.98], [1.06, 8.53, 30.44], [0.04, 6.46, 30.35]], "relaxed_positions_A": [[0.09, 8.87, 6.63], [1.34, 6.18, 7.48], [5.9, 0.09, 7.61], [5.95, 3.26, 8.19], [4.44, 5.22, 8.32], [1.7, 9.26, 8.42], [2.99, 2.77, 9.5], [4.56, 8.39, 9.33], [1.56, 7.59, 10.34], [4.31, 0.03, 10.18], [0.03, 1.85, 10.33], [5.82, 4.96, 11.22], [1.34, 10.7, 11.3], [5.87, 7.98, 12.14], [2.88, 4.15, 12.28], [4.34, 1.41, 13.13], [2.84, 7.19, 13.18], [3.01, 10.29, 14.06], [1.39, 0.53, 14.1], [4.5, 4.54, 14.11], [0.01, 9.51, 15.07], [1.5, 3.69, 15.07], [4.5, 2.84, 16.02], [1.39, 6.85, 16.03], [3.01, 8.72, 16.08], [2.84, 0.19, 16.95], [4.34, 5.97, 17.0], [2.88, 3.23, 17.85], [5.87, 11.03, 18.0], [1.35, 8.29, 18.85], [5.83, 2.43, 18.9], [0.01, 5.54, 19.77], [4.38, 7.41, 19.82], [1.51, 11.42, 19.83], [3.0, 4.75, 20.78], [4.5, 10.57, 20.78], [1.51, 9.72, 21.74], [4.38, 2.1, 21.75], [0.01, 3.97, 21.79], [5.83, 7.07, 22.67], [1.35, 1.22, 22.72], [5.87, 10.11, 23.57], [2.81, 6.32, 23.63], [4.35, 3.62, 24.54], [2.89, 9.35, 24.57], [3.01, 0.75, 25.55], [1.44, 2.6, 25.48], [4.45, 6.79, 25.46], [0.03, 11.61, 26.55], [1.46, 5.75, 26.46], [4.52, 5.11, 27.24], [1.37, 9.01, 28.04], [3.05, 10.85, 27.71], [2.88, 2.54, 28.25], [4.28, 7.98, 28.43], [1.6, 4.98, 29.55], [5.85, 4.99, 47.14], [0.62, 3.0, 45.86], [4.38, 11.2, 45.6], [5.2, 1.4, 44.47], [2.63, 4.2, 44.61], [0.99, 11.57, 43.31], [3.9, 2.83, 43.18], [2.42, 1.54, 41.93], [5.45, 4.13, 41.99], [3.92, 11.55, 40.67], [0.93, 2.83, 40.69], [2.23, 4.28, 39.41], [5.62, 1.38, 39.41], [3.92, 2.83, 38.14], [0.93, 11.56, 38.14], [5.42, 4.47, 36.86], [2.43, 1.19, 36.86], [0.93, 2.83, 35.58], [3.93, 11.56, 35.6], [5.2, 1.33, 34.33], [2.55, 4.34, 34.27], [0.98, 11.59, 32.95], [3.76, 2.68, 33.12], [2.4, 1.54, 31.55], [5.35, 3.97, 32.15], [4.2, 0.1, 30.22], [0.64, 2.89, 30.61], [5.73, 1.62, 28.98], [5.85, 10.8, 47.14], [0.62, 8.82, 45.86], [4.38, 5.38, 45.6], [5.2, 7.22, 44.47], [2.63, 10.01, 44.61], [0.99, 5.75, 43.31], [3.9, 8.64, 43.18], [2.42, 7.36, 41.93], [5.45, 9.94, 41.99], [3.92, 5.74, 40.67], [0.93, 8.65, 40.69], [2.23, 10.1, 39.41], [5.62, 7.2, 39.41], [3.92, 8.65, 38.14], [0.93, 5.74, 38.14], [5.42, 10.29, 36.86], [2.43, 7.01, 36.86], [0.93, 8.65, 35.58], [3.93, 5.74, 35.6], [5.26, 7.23, 34.32], [2.65, 10.14, 34.3], [0.91, 5.92, 32.84], [4.1, 8.81, 33.07], [2.67, 7.59, 31.8], [5.51, 9.99, 31.58], [3.75, 5.47, 30.93], [1.03, 8.54, 30.47], [0.03, 6.47, 30.36]], "largest_force_eV_per_A": 0.048}, "notes_on_the_results": {"warnings": ["Sr₃As₄'s bare levels, and so the dipole, are those of its partly filled plane, and may be far from a real surface's. So may the line-up, where the crystals hardly bond.", "MgGeP₂'s bare levels, and so the dipole, are those of its partly filled plane, and may be far from a real surface's. So may the line-up, where the crystals hardly bond.", "The joined cell has rearranged, moving an atom of As in Sr₃As₄ by 1.4 Å and an atom of P in MgGeP₂ by 1.4 Å, and another search could end elsewhere.", "The crystals have begun to react or mix, and the values include that. These atoms have lost at least half of their shortest bonds to their own crystal, and are bonded to the other: 1 As of Sr₃As₄ (from As to P).", "Alone, the slab of MgGeP₂ has rearranged, moving an atom of P by 1.6 Å. Its bare levels are that slab's, and the work is measured against it.", "The joined cell is the search's own, and wasn't started again from the lower bare film, so it may not be the lowest. A lower one would have a higher work, and could have another line-up and dipole.", "The comparison with measurements had each search's own bare slabs and joined cell, so it doesn't test a work that is found this way."]}, "run_times": ["structure search with the learned potential PET-MAD and D3 (112 atoms): 266 s on 16 vCPUs (AMD EPYC).", "r²SCAN+rVV10 potentials and edges of a bulk crystal in our DFT code, 2 runs (8 to 14 atoms): 5 to 22 s each on 16 vCPUs (AMD EPYC).", "HSE06 band edges of a bulk crystal in our DFT code, 2 runs (8 to 14 atoms): 10 to 25 s each on 16 vCPUs (AMD EPYC).", "r²SCAN+rVV10 relaxation of a slab in our DFT code, 3 runs (56 to 112 atoms): 113 to 315 s each on 16 vCPUs (AMD EPYC, Intel Xeon).", "r²SCAN+rVV10 single point of a slab in our DFT code, 3 runs (56 to 112 atoms): 44 to 161 s each on 16 vCPUs (AMD EPYC, Intel Xeon).", "r²SCAN+rVV10 relaxation of the film that starts from the table's slab in our DFT code (56 atoms): 159 s on 16 vCPUs (Intel Xeon).", "r²SCAN+rVV10 single point of the film that starts from the table's slab in our DFT code (56 atoms): 84 s on 16 vCPUs (Intel Xeon).", "HSE06 band edges of Sr₃As₄, at listed points and over the zone, in our DFT code (14 atoms): 26 s on 16 vCPUs (AMD EPYC).", "HSE06 band edges of MgGeP₂, at listed points and over the zone, in our DFT code (8 atoms): 14 s on 16 vCPUs (AMD EPYC)."]}